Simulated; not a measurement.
{"formula": "K2LaNb6Cl18", "space_group": "R-3", "property": "Bader charges", "method": {"name": "r²SCAN, with Bader's analysis of the density", "program": "our DFT code", "known_error": "In our tests on over 100 crystals, our DFT code's and VASP's mean charges of an element differed by 0.01 e in the median, and by about 0.3 e at most, in perchlorates, where our DFT code's match a calculation with all the electrons."}, "notes": ["Sites are numbered by element in the order of the structure's list, and are given only where an element's atoms differ by 0.05 e or more.", "A Bader charge is not an oxidation state: in a salt it's usually smaller, and in an alloy it also counts how the atoms share the space.", "Our own script averages the atoms' charges, and gives any maximum of the density on a bond between two like atoms of a non-metal or metalloid to those atoms.", "The remaining notes are on the crystal's structure and ground state.", "r²SCAN can choose the wrong magnetic order, or give one to a crystal that really has none."], "caution": "The crystal's structure or ground state is in some doubt; see the notes after the results.", "values": {"mean_charges_e": {"K": 0.91, "La": 2.15, "Nb": 1.33, "Cl": -0.66}, "charges_of_unlike_sites_e": {"Cl1": -0.72, "Cl2": -0.66, "Cl3": -0.61}, "mean_basin_volumes_Å3": {"K": 23.5, "La": 21.1, "Nb": 14.0, "Cl": 28.5}}, "structure": {"cell": {"a": 9.442, "c": 25.891}, "sites": [["K", "6c", 0, 0, 0.2799], ["La", "3a", 0, 0, 0], ["Nb", "18f", 0.0351, 0.1956, 0.5438], ["Cl", "18f", 0.0382, 0.2621, 0.9384], ["Cl", "18f", 0.0408, 0.226, 0.3909], ["Cl", "18f", 0.0624, 0.2458, 0.1672]], "relaxed_in": "r²SCAN", "starting_structure": "a guess, made by putting other elements into another crystal's structure, and relaxing or resizing it with learned potentials"}, "ground_state": {"method": "r²SCAN", "program": "our DFT code", "energy_above_hull_meV_per_atom": 12, "magnetic_order": "ferromagnetic", "kind_of_order_is_decided_in_this_method": false}, "notes_on_the_results": {"notes": ["The remaining notes are on the crystal's structure and ground state.", "In r²SCAN, a gap as narrow as this crystal's is often half the real one, or less."]}, "run_times": {"this_property": ["Our DFT code, r²SCAN single point with Bader charges (27 atoms, 4×4×4 k-mesh, spin-polarised): 79 s on 16 vCPUs (Intel Xeon)."]}}